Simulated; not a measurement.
{"formula": "Fr2SnTeS2", "space_group": "C2/m", "property": "Bader charges", "method": {"name": "r²SCAN+rVV10, with Bader's analysis of the density", "program": "our DFT code", "known_error": "In our tests on over 100 crystals, our DFT code's and VASP's mean charges of an element differed by 0.01 e in the median, and by about 0.3 e at most, in perchlorates, where our DFT code's match a calculation with all the electrons."}, "notes": ["Sites are numbered by element in the order of the structure's list, and are given only where an element's atoms differ by 0.05 e or more.", "A Bader charge is not an oxidation state: in a salt it's usually smaller, and in an alloy it also counts how the atoms share the space.", "Our own script averages the atoms' charges, and gives any maximum of the density on a bond between two like atoms of a non-metal or metalloid to those atoms.", "The values leave out spin–orbit coupling.", "The remaining notes are on the crystal's structure and ground state.", "Nearly all the compounds of Fr from which the hull is built are copies of like elements' compounds, so a missing competing phase is likelier than usual.", "The gap in r²SCAN+rVV10 is typically 20 to 30% too narrow, by our tests."], "values": {"mean_charges_e": {"Fr": 0.81, "Sn": 1.32, "Te": -0.81, "S": -1.06}, "charges_of_unlike_sites_e": {"S1": -1.03, "S2": -1.1}, "mean_basin_volumes_Å3": {"Fr": 45.3, "Sn": 21.2, "Te": 54.5, "S": 38.2}}, "structure": {"cell": {"a": 14.587, "b": 7.615, "c": 10.678, "beta": 125.03}, "sites": [["Fr", "4i", 0.071, 0, 0.3546], ["Fr", "4i", 0.2691, 0, 0.1435], ["Sn", "4i", 0.3837, 0, 0.8144], ["Te", "4i", 0.4028, 0, 0.5792], ["S", "4g", 0, 0.2618, 0], ["S", "4i", 0.2061, 0, 0.7679]], "relaxed_in": "r²SCAN+rVV10", "starting_structure": "a guess, made by putting other elements into another crystal's structure, with its cell estimated from like compounds, by learned potentials and a fit to DFT's volumes"}, "ground_state": {"method": "r²SCAN+rVV10", "program": "our DFT code", "energy_above_hull_meV_per_atom": 0, "magnetic_order": "none"}, "run_times": {"this_property": ["Our DFT code, r²SCAN+rVV10 single point with Bader charges (12 atoms, 96 k-points): 41 s on 16 vCPUs (Intel Xeon)."]}}